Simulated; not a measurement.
{"property": "segregation of a dopant, solute or vacancy to a planar fault", "host": "BP", "host_structure": "zinc-blende", "fault": "coherent twin boundary on (1 1 1)", "guest": "Si on a site of P, at a charge of −1", "series": ["Guests on sites of P at the coherent twin boundary on (1 1 1) in zinc-blende BP"], "definition": "A segregation energy is that of the cell with the guest at a site, less that with it at the reference, 8.8 Å from the fault's middle. A negative one means that the fault binds the guest. The twin is a rotated one, which keeps the crystal's polarity. The cell has a uniform background of opposite charge, and no free carriers. The record is for this charge alone, which needn't be the stable one. The fault is polar: in r²SCAN an electron's potential energy steps by −0.045 eV across it, as the height rises towards the cation face. So a negative guest lies 0.045 eV higher anywhere below the fault, until free carriers screen the step. Its energies are shifted to count from the crystal on the other side, with the repeated cell's own field taken out. Every method takes r²SCAN's step, so they agree more than they otherwise would. ", "method": "r²SCAN in VASP 6.6.1, with plane waves and PAW, in a fixed periodic cell of 336 sites, in which the faults lie 18 Å apart and the guest 11.1 Å from its images. The learned potential PET-MAD, which knows no charge, relaxed 24 starts, with the guest or its neighbours pushed off each site. r²SCAN relaxed every atom, from each ideal site, shaken and without symmetry. It took the PAW files P, B and Si, and our own optimiser moved the atoms. Any Bader charges are critic2's, on VASP's grid, and any moments are within the PAW spheres. The plane waves had a cutoff of 400 eV, with Gaussian smearing of 0.01 eV, and energies are taken to zero width. The k-mesh was 2×2×1, shifted off Γ. Each final structure was run with and without spin, unless it had closed shells and a gap of over 0.4 eV, and the lower state kept. HSE06 and PBEsol repeated the main sites as single points on r²SCAN's structures, at 400 and 400 eV. The structures were scaled by 0.998 for PBEsol, which brings the pure host to that functional's own volume. HSE06 began from r²SCAN's spin, at the one k-point (¼, ¼, ¼) and with a coarser grid for the orbitals, and its energies add r²SCAN's change from those to its own mesh and grid. There is no spin–orbit coupling, and no vibration or temperature. Neighbours are listed out to 2.39 Å, or to 1.22 times the nearest one's distance if that is more. The clean fault's and the perfect crystal's values are from smaller cells, with their own meshes and cutoffs. VASP's warning BRMIX is harmless where it comes from starting a charged cell with neutral atoms' densities.", "known_errors": "No segregation energy has been checked against a measurement. Wider or longer cells moved ten guests' energies by 0.003 eV (3%) on average, and at most by 0.019. A search with about three times the starts, and harder shakes, changed one of 32 cases drawn at random by over 0.01 eV: an interstitial H, by 0.08. None of those guests had a lone pair. Any checks and tests that are quoted were made in another program, our DFT code, on like cells. On 33 cases in semiconductors, the two programs' segregation energies differed on average by 0.005 eV (2%) in r²SCAN and 0.004 (2%) in HSE06, and at most by 0.04 of 1.5 eV.", "segregation_energy_on_the_site_nearest_the_fault's_middle_eV": {"r2SCAN": -0.051, "HSE06": -0.052, "PBEsol": -0.057}, "agreement": "The methods agree on the sign. They span 0.006, or 11% of their mean size.", "sites": [{"height_ang": 0.99, "segregation_energy_eV": {"r2SCAN": -0.051, "HSE06": -0.052, "PBEsol": -0.057}, "r2SCAN": {"without_the_guest": {"stacking": "hexagonal", "neighbours_ang": "3 B at 1.964, 1 B at 1.986"}, "neighbours_ang": "3 B at 2.008, 1 B at 2.031", "move_off_the_site_ang": 0.0, "bader_charge_e": 2.0, "gap_on_a_mesh_that_misses_the_band_edges_eV": 1.2}}, {"height_ang": -1.65, "segregation_energy_eV": {"r2SCAN": 0.016, "HSE06": 0.017, "PBEsol": 0.015}, "r2SCAN": {"without_the_guest": {"stacking": "cubic", "neighbours_ang": "4 B at 1.963"}, "neighbours_ang": "4 B at 2.010", "move_off_the_site_ang": 0.0, "bader_charge_e": 2.0, "gap_on_a_mesh_that_misses_the_band_edges_eV": 1.19}}, {"height_ang": 3.61, "segregation_energy_eV": {"r2SCAN": -0.007}, "r2SCAN": {"without_the_guest": {"stacking": "cubic", "neighbours_ang": "4 B at 1.961"}, "neighbours_ang": "4 B at 2.006", "move_off_the_site_ang": 0.0, "bader_charge_e": 2.0, "gap_on_a_mesh_that_misses_the_band_edges_eV": 1.22}}, {"height_ang": -4.26, "segregation_energy_eV": {"r2SCAN": 0.047}, "r2SCAN": {"without_the_guest": {"stacking": "cubic", "neighbours_ang": "4 B at 1.962"}, "neighbours_ang": "4 B at 2.007", "move_off_the_site_ang": 0.0, "bader_charge_e": 2.0, "gap_on_a_mesh_that_misses_the_band_edges_eV": 1.2}}, {"height_ang": -6.88, "segregation_energy_eV": {"r2SCAN": 0.046}, "r2SCAN": {"without_the_guest": {"stacking": "cubic", "neighbours_ang": "4 B at 1.962"}, "neighbours_ang": "4 B at 2.007", "move_off_the_site_ang": 0.0, "bader_charge_e": 2.0, "gap_on_a_mesh_that_misses_the_band_edges_eV": 1.19}}, {"height_ang": 8.84, "role": "the reference", "stands_at_eV": 0.0, "r2SCAN": {"without_the_guest": {"stacking": "cubic", "neighbours_ang": "4 B at 1.962"}, "neighbours_ang": "4 B at 2.007", "move_off_the_site_ang": 0.0, "bader_charge_e": 2.0, "gap_on_a_mesh_that_misses_the_band_edges_eV": 1.19}}], "clean_fault_r2SCAN": {"energy_mJ_per_m2": 18.8, "expansion_along_the_normal_ang": 0.023, "volume_for_each_site_ang3": 11.65}, "perfect_crystal_r2SCAN": {"space_group": "F-43m (216)", "unstrained_cell_to_which_the_indices_refer": {"a_ang": 4.532, "b_ang": 4.532, "c_ang": 4.532, "alpha": 90.0, "beta": 90.0, "gamma": 90.0}, "bulk_modulus_at_fixed_shape_and_sites_GPa": 170, "unstrained_gap_on_its_own_denser_mesh_eV": 1.44}, "structures_r2SCAN": {"about": "The atoms are those nearest the guest, in Å from it, with z along the fault's normal.", "cell_ang": [[9.614, -5.551, 0.0], [0.0, 11.101, 0.0], [0.0, 0.0, 36.678]], "at_a_height_of_0.99_ang": ["Si 0.000 0.000 0.000", "B 1.639 0.946 0.672", "B 0.000 -1.893 0.672", "B -1.639 0.946 0.672", "B 0.000 -0.001 -2.030", "P 1.612 0.931 2.612", "P 1.614 2.771 0.009", "P 3.206 0.012 0.010", "P -1.593 -2.784 0.010", "P 0.000 -1.861 2.612", "P 1.593 -2.784 0.009", "P -3.207 0.012 0.010", "P -1.612 0.931 2.612", "P -1.614 2.771 0.010", "P 1.594 0.920 -2.646", "P -1.594 0.920 -2.646", "P 0.000 -1.841 -2.646"], "at_the_reference": ["Si 0.000 0.000 0.000", "B 1.639 0.946 0.667", "B 0.000 -1.892 0.667", "B -1.639 0.946 0.666", "B 0.000 0.000 -2.009", "P 1.612 0.931 2.608", "P -1.612 0.930 2.608", "P -1.594 -0.920 -2.624", "P 1.594 -0.920 -2.624", "P 0.000 -1.862 2.608", "P 0.000 1.840 -2.624", "P 1.613 2.771 0.007", "P 3.206 0.011 0.007", "P -1.593 -2.782 0.007", "P 1.593 -2.782 0.007", "P -3.206 0.011 0.007", "P -1.613 2.770 0.007"]}, "run_times": ["r²SCAN relaxation of the perfect crystal, in VASP (2 atoms): 55 s on 16 vCPUs (Intel Xeon).", "r²SCAN relaxation of a fault, with single points of it and of the perfect crystal, in VASP, 2 runs (28 to 52 atoms): 239 to 686 s each on 32 vCPUs (AMD EPYC, Intel Xeon).", "a search of a guest's sites and forms on the learned potential PET-MAD (336 atoms): 162 s on 16 vCPUs (Intel Xeon).", "r²SCAN runs of the wide cell without a guest, in VASP, 2 runs (336 atoms): 870 to 25,003 s each on 32 vCPUs (AMD EPYC).", "r²SCAN relaxation and single point of a guest at one site, in VASP, 6 runs (336 atoms): 3,339 to 5,942 s each on 32 vCPUs (AMD EPYC, Intel Xeon).", "HSE06 single points on r²SCAN's structures, in VASP, 3 runs (336 atoms): 2,721 to 3,442 s each on 32 vCPUs (AMD EPYC).", "PBEsol search for the perfect crystal's volume, in VASP (2 atoms): 14 s on 16 vCPUs (AMD EPYC).", "PBEsol single points on r²SCAN's structures, in VASP, 3 runs (336 atoms): 655 to 862 s each on 32 vCPUs (AMD EPYC)."]}